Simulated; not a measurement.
{"formula": "Ba7Ga(BO3)6", "space_group": "R-3", "property": "orbital make-up of the electronic states", "method": {"name": "r²SCAN, with Löwdin's projections of the states", "program": "our DFT code", "known_error": "In our tests on 61 crystals, our DFT code and VASP agreed within 0.05 eV on a centre and 1 point on a share nine times in ten, but another choice of orbitals often changes a share by 10 to 60% of itself, and typically moves a centre by 0.1 eV, or by 0.3 for an early metal's d and 0.7 for a metal's p."}, "notes": ["Our DFT code projects the states on free atoms' orbitals, made orthogonal by Löwdin's method, and our own script averages over energy, so counts and shares are approximate.", "A shell's centre is the mean energy of the middle 80% of its filled states, over all its element's atoms, and its marks are the means around their 10% and 90% points. Its count includes its share of the bonds, so a formally empty shell has one too.", "What a shell has below the lowest energy that is counted, as in the 2s bands of N, O and F, is left out, so its count can be short.", "Energies are from the Fermi level, and states are counted down to −12 eV, or −17 for Ba 5p and Ga 4s. A shell may have gaps between its marks, so its centre is a mean and needn't be a level. Weight in a distant band can pull a mark far out, and the centre too.", "Densities of states are of both spins, and are converged to about 5%, except beside narrow peaks and in dips. Those at the Fermi level are averaged over about 0.1 eV, so beside a steep edge they take in its tail.", "The rest of the states lies in shells that aren't named, such as most elements' outer s, or in no orbital, as between the atoms. Most metals' empty p shells aren't projected on, so their neighbours' counts and shares take in part of that weight.", "The empty d shell of Ba is projected on for the shares, and not for the counts.", "The d shell of Ba is wide enough to take in part of the neighbours' states, so its weight at the Fermi level can be too high.", "These states are calculated without spin–orbit coupling, which would split Ba 5p.", "The remaining notes are on the crystal's structure and ground state.", "Without a U, r²SCAN can turn an insulating oxide or halide with moments into a metal.", "r²SCAN can give a metal moments that are too large, or that the real one lacks, and can choose the wrong order."], "caution": "The crystal's structure or ground state is in some doubt; see the notes after the results.", "structure": {"cell": {"a": 13.039, "c": 9.58}, "sites": [["Ba", "3a", 0, 0, 0], ["Ba", "18f", 0.042, 0.4711, 0.2999], ["Ga", "3b", 0, 0, 0.5], ["B", "18f", 0.0582, 0.19, 0.2551], ["O", "18f", 0.0069, 0.2529, 0.2062], ["O", "18f", 0.0359, 0.1463, 0.3913], ["O", "18f", 0.0388, 0.8647, 0.1728]], "relaxed_in": "r²SCAN", "starting_structure": "a guess, made by putting other elements into another crystal's structure, and relaxing or resizing it with learned potentials"}, "values": {"filled_shells": {"Ba 5p": {"electrons_per_atom": 5.9, "centre_eV": -10.45, "lower_mark_eV": -10.7, "upper_mark_eV": -9.1}, "Ga 4s": {"electrons_per_atom": 0.5, "centre_eV": -6.96, "lower_mark_eV": -7.6, "upper_mark_eV": -2.7}, "Ga 4p": {"electrons_per_atom": 0.8, "centre_eV": -4.88, "lower_mark_eV": -7.1, "upper_mark_eV": -1.8}, "B 2p": {"electrons_per_atom": 1.1, "centre_eV": -3.86, "lower_mark_eV": -6.0, "upper_mark_eV": -3.0}, "O 2p": {"electrons_per_atom": 5.1, "centre_eV": -2.33, "lower_mark_eV": -5.3, "upper_mark_eV": -0.5}}, "states_at_the_fermi_level_per_eV_per_atom": 0.39, "mean_states_per_eV_per_atom_in_ranges_from_the_fermi_level": {"−1.5 to 0 eV": 0.91, "−0.3 to 0 eV": 0.63, "0 to 0.3 eV": 0.099, "0 to 1.5 eV": 0.02}, "shares_at_the_fermi_level_percent": {"O 2p": 94, "Ba 5d": 3, "the rest": 3}, "states_at_the_fermi_level_per_eV_per_atom_of_its_element": {"Ba 5d": 0.048, "Ga 4s": 0.006, "Ga 4p": 0.009, "B 2p": 0.004, "O 2p": 0.65}}, "ground_state": {"method": "r²SCAN", "program": "our DFT code", "energy_above_hull_meV_per_atom": 10, "magnetic_order": "ferromagnetic", "kind_of_order_is_decided_in_this_method": false}, "notes_on_the_results": {"notes": ["Within 1.5 eV of the Fermi level the density of states, per eV and atom and averaged over about 0.1 eV, is highest (1.65) at −1.05 eV. It stays above half of that from −1.68 to −0.83 eV, which reaches beyond those 1.5 eV. Within 1.5 eV of the Fermi level it is lowest (0.000) at the upper end of that range.", "The remaining notes are on the crystal's structure and ground state.", "The magnetic order is undecided, since no order with opposed spins was tried.", "The ground state's Fermi level lies less than 0.1 eV below a gap of about 4.8 eV, with 1 hole between them for every 32 atoms. A functional without exact exchange, or a high symmetry, can spread out a carrier that the real crystal traps."]}, "run_times": {"this_property": ["Our DFT code, r²SCAN single point with density of states, 2 runs (32 atoms, 5×5×5 k-mesh, 9×9×9 k-mesh for the density of states, spin-polarised): 3.1 to 3.2 min each on 16 vCPUs (AMD EPYC).", "Of these, the runs added for the analysis of the shells (methods run: r²SCAN) used 51 vCPU-minutes.", "Of these, the runs added for the analysis of the Fermi level (methods run: r²SCAN) used 50 vCPU-minutes.", "A calculation may also rest on runs that weren't added for it."]}}